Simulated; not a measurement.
{"formula": "Sc3Mg2In", "space_group": "P-3m1", "property": "a calculation that gave no result", "of": {"calculation": "magnetocrystalline anisotropy", "settings": {"functional": "r2SCAN", "self-consistent": false}}, "method": {"name": "magnetocrystalline anisotropy, for the crystal as relaxed in r²SCAN", "program": "dft"}, "caution": "The crystal's structure or ground state is in some doubt; see the notes after the results.", "structure": {"cell": {"a": 5.041, "c": 6.185}, "sites": [["Sc", "1a", 0, 0, 0], ["Sc", "2d", "1/3", "2/3", 0.3343], ["Mg", "2d", "1/3", "2/3", 0.8443], ["In", "1b", 0, 0, 0.5]], "relaxed_in": "r²SCAN", "starting_structure": "a guess, made by putting other elements into another crystal's structure, and relaxing or resizing it with learned potentials"}, "ground_state": {"method": "r²SCAN", "program": "dft", "energy_above_hull_meV_per_atom": 6, "magnetic_order": "antiferromagnetic", "kind_of_order_is_decided_in_this_method": false}, "notes_on_the_results": {"notes": ["The anisotropy is not settled, since the spins' response to spin–orbit coupling could not be solved.", "The remaining notes are on the crystal's structure and ground state.", "Learned potentials relaxed some other structures of this formula and put them higher, and DFT didn't calculate them, so one may still be lower.", "The magnetic order is undecided, since the lowest states are too close to rank with confidence. DFT often gives a metal weak moments that the real one lacks, so this one's may not be real.", "In its magnetic order, a distortion strains the crystal by up to 1.1%, which is averaged out in the structure that is given."]}, "run_times": {"this_calculation": ["r²SCAN single point with force-theorem magnetic anisotropy, stopped by an error (12 atoms, 135 k-points, spin-polarised): 52 s on 16 vCPUs (AMD EPYC)."]}}